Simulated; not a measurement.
{"material": "Fm-3m Rb₂SnCl₆(110) on F-43m ZnSe(110)", "family": "junctions of semiconductors and insulators", "design": {"substrate": "ZnSe", "film": "Rb2SnCl6", "fit": 1}, "method": "One abrupt interface between two stoichiometric slabs in vacuum, at 0 K, with the film strained to the substrate. Indices are on the axes of each space group's standard setting. Each crystal was relaxed beforehand in r²SCAN+rVV10 in VASP. The learned potential PET-MAD ranked its faces and endings, and with D3 chose the arrangement, and but for magnetic metals and some other magnets set the film's thinning and inner displacements and each slab's far face, which DFT holds as they are. r²SCAN+rVV10 in our DFT code (PAW, 480 eV, dipole correction) relaxed up to 6 Å on each side of the interface, and the same atoms of each slab alone, for up to three pairs of endings. The values are those of the pair with the highest work of separation less the cost of its two cuts, which is the potential's less what the bare slabs gain in DFT. Band edges are those of the unstrained bulk crystals in HSE06, plus any spin–orbit shift from r²SCAN in VASP, lined up by the atoms' potentials in each slab's middle, and followed to the interface along any field there.", "check_against_measurements": {"summary": "The valence offsets were compared with published measurements on 103 pairs, whatever face was measured, and the conduction offsets on 40, many of them derived from measured gaps. They were 0.91 and 0.93 eV off (root mean square). Half of the valence offsets were within 0.38 eV, but 19 missed by over 1 eV, and the worst by 3.9 eV. Sorted afterwards, those with a face that is said to be made neutral by a partly filled plane, or with a warning of a field, did no better than predicting no change, and those with a gap of over 6 eV were about 1.2 eV off. The work and the dipole are unchecked. About a fifth of the library was added after this comparison: most of its magnets, ordered alloys and semimetals, every crystal of over 24 atoms, and those with Pr, Nd or a noble gas.", "properties": {"valence offset": {"bar": "missed, with a mean error in a change of 0.92 eV, against a bar of 0.35 and 1.76 for predicting no change", "least_change_taken_as_resolved": "0.95 eV"}, "conduction offset": {"bar": "missed, with a mean error in a change of 0.70 eV, against a bar of 0.35 and 1.42 for predicting no change", "least_change_taken_as_resolved": "0.95 eV"}}}, "known_limit": "Our DFT code often warns that a k-mesh, which is shifted off Γ, lacks the crystal's symmetry. For 107 bulk crystals with that warning, the HSE06 gaps were within 0.1 eV of VASP's. Its effect on the slabs is untested.", "warnings": ["Nothing tests how far the two crystals would react in time, or whether this interface could be grown. Other faces, endings or oxygen contents can give very different values."], "caution": "Some of these results are doubtful; see the notes after them.", "substrate": {"formula": "ZnSe", "space_group": "F-43m", "lattice_lengths_A": [5.645, 5.645, 5.645], "face": "(110)", "cells_in_the_ending": 1, "outer_planes_before_relaxing": "ZnSe, ZnSe at 2.0 Å", "on_the_relaxed_bare_face": "each element's outermost atom lies at a depth of 0.0 Å for Se and 0.6 Å for Zn", "hse06_gap_eV": 2.34, "r2scan_rvv10_gap_without_spin_orbit_coupling_eV": 1.87, "spin_orbit_coupling_included": true, "bare_ionisation_energy_eV": 6.18, "bare_electron_affinity_eV": 3.84}, "film": {"formula": "Rb2SnCl6", "space_group": "Fm-3m", "lattice_lengths_A": [10.023, 10.023, 10.023], "face": "(110)", "cells_in_the_ending": 1, "outer_planes_before_relaxing": "Cl₂, Rb₂SnCl₂ at 1.7 Å (the cut goes through a plane of Cl₄, and leaves it partly filled, with Cl₂)", "on_the_relaxed_bare_face": "each element's outermost atom lies at a depth of 0.0 Å for Cl, 1.6 Å for Sn and 1.9 Å for Rb", "note": "The lattice lengths are the unstrained crystal's, and the bare levels the strained film's.", "hse06_gap_eV": 3.78, "r2scan_rvv10_gap_without_spin_orbit_coupling_eV": 2.93, "spin_orbit_coupling_included": true, "bare_ionisation_energy_eV": 8.25, "bare_electron_affinity_eV": 4.48}, "fit": "1 cell of Rb₂SnCl₆(110) on 3 of ZnSe(110), with [1-10] along [1-1-2], in 67.6 Å² and 114 atoms; the film is strained by −2.5% and −2.5% in the plane and +2.1% along its normal", "values": {"valence_offset_eV": -2.5, "conduction_offset_eV": -1.07, "work_of_separation_J_per_m2": 0.11, "shortest_distance_across_A": 2.68, "interface_dipole_eV": -0.43, "alignment": "staggered (type II), with the lower conduction edge in Rb₂SnCl₆ and the higher valence edge in ZnSe"}, "standard_errors": {}, "definitions": {"valence_offset_eV": "The film's valence edge less the substrate's.", "conduction_offset_eV": "The film's conduction edge less the substrate's.", "work_of_separation_J_per_m2": "The energy to part the interface into two relaxed slabs, with the film still strained.", "shortest_distance_across_A": "The shortest distance between an atom of the substrate and one of the film.", "interface_dipole_eV": "How far joining raises the film's levels against the substrate's, from where a common vacuum level puts them."}, "search": ["the learned potential PET-MAD, with D3's dispersion, relaxed 32 placings, and has a work of separation of 0.14 J/m² for this one", "ZnSe ends, before relaxing and in one cell of its face, in ZnSe, ZnSe at 2.0 Å", "Rb₂SnCl₆ ends, before relaxing and in one cell of its face, in Cl₂, Rb₂SnCl₂ at 1.7 Å (the cut goes through a plane of Cl₄, and leaves it partly filled, with Cl₂)"], "other_endings": [], "bonding": "shortest distance across 2.68 Å (Cl–Zn, the film's atom first); contacts within 1.17 times their covalent radii and 0.7 Å of both atoms' shortest: none", "structure": {"cell_A": [[3.991, 5.645, 0.0], [-7.983, 5.645, 0.0], [0.0, 0.0, 56.0]], "symbols": "Zn Se Zn Se Zn Se Zn Se Zn Se Zn Se Zn Se Zn Se Zn Se Zn Se Zn Se Zn Se Zn Se Zn Se Zn Se Zn Se Zn Se Zn Se Zn Se Zn Se Zn Se Zn Se Zn Se Zn Se Zn Se Zn Se Zn Se Zn Se Zn Se Zn Se Cl Cl Rb Rb Sn Cl Cl Cl Cl Cl Cl Rb Rb Sn Cl Cl Cl Cl Cl Cl Rb Rb Sn Cl Cl Cl Cl Cl Cl Rb Rb Sn Cl Cl Cl Cl Cl Cl Rb Rb Sn Cl Cl Cl Cl Cl Cl Rb Rb Sn Cl Cl Cl Cl", "substrate_atoms": 60, "positions_from_the_learned_potential_A": [[-2.0, 8.88, 7.55], [-3.99, 4.36, 6.92], [-3.99, 5.63, 8.98], [-2.0, 7.05, 9.09], [-1.99, 8.48, 11.08], [-3.99, 9.9, 11.04], [-3.99, 5.64, 13.05], [-2.0, 7.06, 13.05], [-2.0, 8.47, 15.05], [-3.99, 9.88, 15.05], [-3.99, 5.64, 17.05], [-2.0, 7.06, 17.05], [-2.0, 8.47, 19.04], [-3.99, 9.88, 19.04], [-3.99, 5.67, 21.02], [-1.98, 7.06, 21.02], [-1.96, 8.47, 23.03], [-3.99, 9.83, 22.93], [-3.95, 6.09, 24.54], [-2.03, 7.32, 25.11], [1.99, 3.24, 7.55], [-3.99, 10.0, 6.92], [-3.99, 11.28, 8.98], [-5.99, 7.05, 9.09], [2.0, 2.83, 11.08], [0.0, 4.25, 11.04], [0.0, 0.0, 13.05], [-5.99, 7.06, 13.05], [2.0, 2.82, 15.05], [0.0, 4.23, 15.05], [0.0, 0.0, 17.05], [-5.99, 7.06, 17.05], [2.0, 2.82, 19.04], [0.0, 4.23, 19.04], [-0.01, 0.03, 21.0], [-5.99, 7.08, 21.07], [1.95, 2.83, 23.15], [-0.02, 4.27, 23.1], [0.03, 0.34, 24.46], [-6.0, 7.12, 25.2], [-2.0, 3.24, 7.55], [-0.0, 4.36, 6.92], [0.0, 5.63, 8.98], [2.0, 7.05, 9.09], [-1.99, 2.83, 11.08], [-3.99, 4.25, 11.04], [0.0, 5.64, 13.05], [-2.0, 1.41, 13.05], [-2.0, 2.82, 15.05], [-3.99, 4.23, 15.05], [0.0, 5.64, 17.05], [2.0, 7.06, 17.05], [-2.0, 2.82, 19.04], [-3.99, 4.23, 19.04], [0.01, 5.63, 21.06], [-2.01, 1.43, 21.04], [-1.97, 2.79, 23.11], [-3.96, 4.24, 23.01], [-0.07, 5.94, 24.91], [-1.93, 1.44, 25.1], [-3.57, 10.44, 49.08], [-5.53, 7.67, 49.08], [-2.64, 7.71, 47.22], [1.53, 4.75, 47.2], [-6.54, 6.23, 47.45], [-0.56, 2.0, 47.37], [-4.54, 4.81, 47.38], [-5.57, 7.59, 45.62], [-3.52, 10.5, 45.62], [-1.53, 4.84, 45.48], [0.43, 7.62, 45.48], [-0.52, 1.97, 43.74], [-4.58, 4.85, 43.74], [-0.55, 6.23, 43.72], [-2.54, 7.64, 43.72], [1.43, 4.82, 43.72], [0.44, 7.63, 41.99], [-1.54, 4.83, 41.99], [-3.54, 10.48, 41.85], [-5.55, 7.63, 41.85], [-2.53, 7.63, 40.11], [1.43, 4.83, 40.11], [-6.54, 6.23, 40.11], [-0.54, 2.0, 40.11], [-4.56, 4.82, 40.11], [-5.55, 7.63, 38.37], [-3.54, 10.48, 38.37], [-1.54, 4.83, 38.24], [0.43, 7.63, 38.24], [-0.54, 1.98, 36.5], [-4.56, 4.83, 36.5], [-0.55, 6.23, 36.5], [-2.53, 7.64, 36.49], [1.43, 4.82, 36.5], [0.44, 7.63, 34.75], [-1.54, 4.83, 34.75], [-3.54, 10.48, 34.62], [-5.55, 7.63, 34.62], [-2.56, 7.63, 33.02], [1.4, 4.82, 32.86], [-6.53, 6.22, 32.88], [-0.55, 1.94, 32.79], [-4.5, 4.85, 32.93], [-5.53, 7.61, 31.1], [-3.43, 10.38, 31.13], [-1.39, 4.49, 30.51], [0.14, 7.46, 31.17], [-0.16, 1.97, 28.82], [-4.54, 4.75, 29.6], [-0.38, 6.23, 29.11], [-2.56, 7.3, 28.93], [1.76, 5.06, 29.28], [0.59, 8.04, 27.86], [-0.71, 4.77, 27.06]], "relaxed_positions_A": [[-2.0, 8.88, 7.55], [-3.99, 4.36, 6.92], [-3.99, 5.63, 8.98], [-2.0, 7.05, 9.09], [-1.99, 8.48, 11.08], [-3.99, 9.9, 11.04], [-3.99, 5.64, 13.05], [-2.0, 7.06, 13.05], [-2.0, 8.47, 15.05], [-3.99, 9.88, 15.05], [-3.99, 5.64, 17.05], [-2.0, 7.06, 17.05], [-2.0, 8.47, 19.04], [-3.99, 9.88, 19.04], [-3.99, 5.67, 21.01], [-1.98, 7.06, 21.03], [-1.96, 8.47, 23.04], [-3.99, 9.83, 22.93], [-3.95, 6.09, 24.53], [-2.02, 7.32, 25.13], [1.99, 3.24, 7.55], [-3.99, 10.0, 6.92], [-3.99, 11.28, 8.98], [-5.99, 7.05, 9.09], [2.0, 2.83, 11.08], [0.0, 4.25, 11.04], [0.0, 0.0, 13.05], [-5.99, 7.06, 13.05], [2.0, 2.82, 15.05], [0.0, 4.23, 15.05], [0.0, 0.0, 17.05], [-5.99, 7.06, 17.05], [2.0, 2.82, 19.04], [0.0, 4.23, 19.04], [-0.01, 0.03, 20.99], [-5.99, 7.09, 21.08], [1.96, 2.82, 23.16], [-0.01, 4.27, 23.09], [0.04, 0.34, 24.46], [-5.99, 7.12, 25.22], [-2.0, 3.24, 7.55], [-0.0, 4.36, 6.92], [0.0, 5.63, 8.98], [2.0, 7.05, 9.09], [-1.99, 2.83, 11.08], [-3.99, 4.25, 11.04], [0.0, 5.64, 13.05], [-2.0, 1.41, 13.05], [-2.0, 2.82, 15.05], [-3.99, 4.23, 15.05], [0.0, 5.64, 17.05], [2.0, 7.06, 17.05], [-2.0, 2.82, 19.04], [-3.99, 4.23, 19.04], [0.01, 5.63, 21.05], [-2.0, 1.44, 21.05], [-1.97, 2.8, 23.11], [-3.96, 4.25, 23.01], [-0.06, 5.98, 24.84], [-1.92, 1.46, 25.12], [-3.57, 10.4, 49.06], [-5.52, 7.63, 49.06], [-2.64, 7.67, 47.2], [1.54, 4.71, 47.18], [-6.54, 6.19, 47.43], [-0.55, 1.96, 47.35], [-4.54, 4.77, 47.36], [-5.57, 7.55, 45.6], [-3.51, 10.46, 45.6], [-1.53, 4.8, 45.46], [0.43, 7.58, 45.46], [-0.51, 1.93, 43.72], [-4.58, 4.81, 43.72], [-0.55, 6.19, 43.7], [-2.54, 7.6, 43.7], [1.44, 4.78, 43.7], [0.44, 7.58, 41.97], [-1.54, 4.79, 41.97], [-3.53, 10.43, 41.83], [-5.55, 7.59, 41.83], [-2.53, 7.59, 40.09], [1.43, 4.79, 40.09], [-6.54, 6.19, 40.09], [-0.54, 1.96, 40.09], [-4.55, 4.78, 40.09], [-5.55, 7.58, 38.35], [-3.53, 10.44, 38.35], [-1.54, 4.79, 38.22], [0.44, 7.59, 38.21], [-0.53, 1.94, 36.47], [-4.56, 4.79, 36.47], [-0.55, 6.19, 36.47], [-2.53, 7.6, 36.47], [1.43, 4.78, 36.47], [0.44, 7.58, 34.73], [-1.54, 4.79, 34.73], [-3.53, 10.43, 34.6], [-5.55, 7.59, 34.6], [-2.56, 7.58, 32.93], [1.4, 4.78, 32.8], [-6.54, 6.19, 32.86], [-0.55, 1.91, 32.83], [-4.51, 4.82, 32.91], [-5.55, 7.58, 31.1], [-3.45, 10.36, 31.13], [-1.38, 4.46, 30.56], [0.18, 7.43, 31.18], [-0.19, 1.96, 28.7], [-4.53, 4.71, 29.57], [-0.39, 6.19, 29.13], [-2.56, 7.3, 29.05], [1.75, 5.02, 29.28], [0.58, 7.99, 27.87], [-0.8, 4.78, 27.11]], "largest_force_eV_per_A": 0.043}, "notes_on_the_results": {"warnings": ["Rb₂SnCl₆'s bare levels, and so the dipole, are those of its partly filled plane, and may be far from a real surface's. So may the line-up, where the crystals hardly bond."]}, "run_times": ["structure search with the learned potential PET-MAD and D3 (114 atoms): 329 s on 16 vCPUs (AMD EPYC).", "r²SCAN+rVV10 potentials and edges of a bulk crystal in our DFT code, 2 runs (2 to 9 atoms): 5 to 10 s each on 16 vCPUs (AMD EPYC, Intel Xeon).", "HSE06 band edges of a bulk crystal in our DFT code, 2 runs (2 to 9 atoms): 6 to 7 s each on 16 vCPUs (AMD EPYC).", "r²SCAN+rVV10 relaxation of a slab in our DFT code, 3 runs (54 to 114 atoms): 19 to 296 s each on 16 vCPUs (AMD EPYC).", "r²SCAN+rVV10 single point of a slab in our DFT code, 3 runs (54 to 114 atoms): 28 to 98 s each on 16 vCPUs (AMD EPYC)."]}